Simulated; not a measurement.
{"property": "how strain changes a point defect's energies", "host": "wurtzite AlN", "formula": "AlN", "defect": "Ca on a site of Al paired with Hf on a site of Al", "symbol": "Ca_Al–Hf_Al", "method": "Plane-wave PAW DFT, in a supercell of 300 sites with one k-point at Γ, Gaussian smearing of 0.01 eV and no symmetry, at 0 K and without vibrations, dispersion or spin–orbit coupling. Each charge starts from its own lowest site, structure and spin, which a search of many sites, rebonded shapes and random moves had found in r²SCAN and HSE06, without strain and with an older build. HSE06 relaxed the atoms to 0.005 eV/Å without strain, and to 0.01 at each strain of the series. DD-r²SCAN and r²SCAN each moved the atoms again, without strain. Each method has its own lattice and elastic constants, and its cutoff's middle is 510 eV in HSE06, 570 eV in DD-r²SCAN and 570 eV in r²SCAN. DD-r²SCAN is a dielectric-dependent global hybrid on r²SCAN, whose 23.6% of exact exchange is the inverse of r²SCAN's optical permittivity. G₀W₀ gives only the slope of the host's gap, on r²SCAN's orbitals and lattice and among 6×6×2 k-points, and warned that its gap or screening isn't converged. Each relaxed cell was searched for lower electronic states, with an open shell's net spin held. A strained one starts from the unstrained structure and magnetic order, so another form may come lower under strain. Dipoles come from the stress less the perfect supercell's, averaged over the defect's own symmetry. Charged formation energies have Kumagai and Oba's correction, with r²SCAN's static permittivity and its slope in the strain. Their dipoles take the band edge's own slope, in place of the program's estimated offset.", "known_error": "Against measurements, and as a share of their mean size, HSE06 missed the volumes of 12 dopants in Si, Ge, GaAs and diamond by 20% on average, the pressure shifts of 16 levels in Si, Ge, GaAs and InP by 19%, and the traceless dipoles of 6 defects in Si and diamond by 26%, with every clear sign right. Most of those levels' shifts are largely the band's own. No other host was checked, and so no oxide or nitride.", "definitions": "Strain and stress are positive in tension. The conventional cell's a lies along x and its b in the plane of x and y, and tensors are listed as xx, yy, zz, yz, xz and xy. The elastic dipole is minus the formation energy's slope in the strain, with the atoms' chemical potentials fixed. The relaxation volume is that energy's slope in the pressure, where 1 Å³ is 6.24 meV/GPa. It's the crystal's change of volume at a fixed number of sites. An atom's listed neighbours are only its nearest, and may leave out bonds that are over about a tenth longer. A charged defect's values depend on where its electrons go, and have the Fermi level tied to the valence band's top unless they name the conduction band. Where a strain splits either edge, dipoles and slopes take its mean, while the series takes the highest valence state and the lowest conduction one. Under biaxial strain the crystal is a film on the named plane with a free face, and under uniaxial stress a bar along the named direction with free sides, both by linear elasticity. Slopes are for the printed orientation under each equivalent plane or direction. The series takes at each sign the one that lowers the energy most, as if the defect could turn. Each charge is oriented and turned by itself, so the difference of two charges' printed slopes needn't be a level's. The values hold only for the printed form and its copies under the host's symmetry. Any form on an unlike site or along an unlike bond (basal instead of along c, or the reverse) wasn't strained, though it can lie close in energy and have slopes of the other sign.", "notes": ["By the search it can also take the charge +2, at which it wasn't strained."], "host_crystal": {"space_group": "P6_3mc", "a_b_c_Å": {"HSE06": [3.105, 3.105, 4.968], "DD-r²SCAN": [3.094, 3.094, 4.951], "r²SCAN": [3.107, 3.107, 4.979]}, "volume_per_atom_Å3": {"HSE06": 10.37, "DD-r²SCAN": 10.26, "r²SCAN": 10.41}, "bulk_modulus_GPa": {"HSE06": 212, "DD-r²SCAN": 220, "r²SCAN": 210}, "elastic_constants_in_HSE06_GPa": {"C11": 406, "C12": 140, "C13": 110, "C33": 381, "C44": 123, "C66": 133}, "band_gap_eV": {"HSE06": 5.62, "DD-r²SCAN": 6.79, "r²SCAN": 4.91}, "gap_under_pressure_meV_per_GPa": {"HSE06": 43.7, "DD-r²SCAN": 43.8, "r²SCAN": 42.1, "G₀W₀": 47.5}, "dipole_to_add_per_unit_charge_for_the_conduction_band_in_HSE06_eV": [12.2, 12.2, 4.4, 0.0, 0.0, 0.0]}, "states": [{"charge": 1, "net_spin_μB": 1, "structure_in_HSE06": {"point_group_within_0.04_Å": "1", "in_words": "One Hf has 4 N at 1.98 to 2.05 Å, and lies on a site of Al, which in the perfect crystal has 4 neighbours at a mean 1.89 Å. One Ca has 4 N at 2.15 to 2.26 Å and 5 Al at 2.98 to 3.12 Å, and lies 0.25 Å from a site of Al, which in the perfect crystal has 4 neighbours at a mean 1.89 Å. The host's other largest moves are N by 0.49 Å and N by 0.31 Å. The largest moments, in μB, are 0.64 on N.", "nearest_atoms_Å": ["Hf -0.86 0.45 1.31", "Ca 0.86 -0.45 -1.31", "N 0.83 -0.51 0.95", "N -2.54 -0.54 0.74", "N -0.84 2.40 0.75", "N -0.85 0.45 3.36", "N 0.71 -2.54 -1.78", "N 2.67 0.68 -1.84", "N -1.05 0.56 -1.67", "Al 0.71 -2.34 -3.62", "Al 2.34 0.49 -3.75", "Al -0.90 0.48 -3.56", "Al 3.96 -0.48 -1.08", "Al 2.27 -3.23 -1.11"]}, "Bader_charges_and_volumes_in_HSE06": "Hf +2.37 e and 11.3 Å³; Ca +1.44 e and 11.0 Å³; the perfect host's Al +2.48 e and 3.7 Å³; the perfect host's N -2.48 e and 17.0 Å³", "elastic_dipole_eV": {"HSE06": [26.3, 27.4, 24.4, -0.6, -0.5, 1.2], "DD-r²SCAN": [27.6, 28.5, 25.1, -0.6, -0.5, 1.3], "r²SCAN": [25.5, 27.3, 24.0, -0.3, -0.2, 1.6]}, "relaxation_volume_Å3": {"HSE06": 19.6, "DD-r²SCAN": 19.6, "r²SCAN": 19.5}, "relaxation_volume_with_the_Fermi_level_at_the_conduction_band_Å3": {"HSE06": 26.6, "DD-r²SCAN": 26.6, "r²SCAN": 26.2}, "slopes_of_the_formation_energy": {"meV_per_%_of_biaxial_strain": {"(0 0 1)": {"HSE06": -396, "DD-r²SCAN": -419, "r²SCAN": -396}}, "meV_per_%_of_strain_under_uniaxial_stress": {"[1 0 0]": {"HSE06": -134, "DD-r²SCAN": -143, "r²SCAN": -130}, "[1 1 0]": {"HSE06": -157, "DD-r²SCAN": -167, "r²SCAN": -165}, "[0 1 0]": {"HSE06": -130, "DD-r²SCAN": -138, "r²SCAN": -129}}}}, {"charge": 0, "net_spin_μB": 0, "structure_in_HSE06": {"point_group_within_0.1_Å": "m", "in_words": "One Ca has 4 N at 2.19 to 2.23 Å and 9 Al at 3.11 to 3.16 Å, and lies on a site of Al, which in the perfect crystal has 4 neighbours at a mean 1.89 Å. One Hf has 4 N at 1.98 to 2.05 Å, and lies 0.15 Å from a site of Al, which in the perfect crystal has 4 neighbours at a mean 1.89 Å. The host's other largest moves are N by 0.34 Å, N by 0.31 Å, N by 0.31 Å and N by 0.30 Å.", "nearest_atoms_Å": ["Hf 0.81 0.47 -1.32", "Ca -0.81 -0.47 1.32", "N 1.02 0.59 0.64", "N 2.49 -0.54 -1.84", "N 0.78 2.43 -1.84", "N -0.92 -0.53 -1.76", "N -2.59 0.59 0.62", "N -0.78 -2.54 0.62", "N -0.78 -0.45 3.54", "Al -0.78 -2.26 3.87", "Al -2.35 0.46 3.87", "Al -2.34 -3.20 1.30", "Al -3.95 -0.43 1.30", "Al 0.79 0.46 3.87", "Al -2.45 0.47 -1.20", "Al -2.39 2.27 1.30", "Al -0.82 -2.36 -1.20", "Al 0.78 -3.20 1.30"]}, "Bader_charges_and_volumes_in_HSE06": "Ca +1.43 e and 11.1 Å³; Hf +2.36 e and 11.2 Å³", "elastic_dipole_eV": {"HSE06": [30.6, 30.6, 19.3, 0.0, 0.1, 0.0], "DD-r²SCAN": [31.9, 31.9, 20.0, 0.1, 0.1, 0.0], "r²SCAN": [30.2, 30.2, 19.1, 0.1, 0.1, 0.0]}, "relaxation_volume_Å3": {"HSE06": 20.0, "DD-r²SCAN": 19.9, "r²SCAN": 19.9}, "slopes_of_the_formation_energy": {"meV_per_%_of_biaxial_strain": {"(0 0 1)": {"HSE06": -501, "DD-r²SCAN": -525, "r²SCAN": -499}}, "meV_per_%_of_strain_under_uniaxial_stress": {"[1 0 0], [1 1 0], [0 1 0]": {"HSE06": -178, "DD-r²SCAN": -187, "r²SCAN": -178}}}}, {"charge": -1, "net_spin_μB": 1, "structure_in_HSE06": {"point_group_within_0.04_Å": "1", "in_words": "One Ca has 4 N at 2.19 to 2.24 Å, 7 Al at 3.03 to 3.17 Å and 1 Hf at 3.11 Å, and lies on a site of Al, which in the perfect crystal has 4 neighbours at a mean 1.89 Å. One Hf has 4 N at 2.02 to 2.12 Å, and lies 0.17 Å from a site of Al, which in the perfect crystal has 4 neighbours at a mean 1.89 Å. The host's other largest moves are N by 0.37 Å and N by 0.35 Å. The largest moments, in μB, are 0.32 on Hf and 0.10 on Al.", "nearest_atoms_Å": ["Hf 0.79 0.41 -1.28", "Ca -0.79 -0.41 1.28", "N 1.04 0.72 0.70", "N 2.51 -0.46 -1.86", "N -1.03 -0.44 -1.82", "N 0.73 2.48 -1.79", "N -0.84 -2.52 0.67", "N -2.61 0.66 0.64", "N -0.81 -0.38 3.52", "Al -0.78 -2.23 -1.15", "Al 0.74 -3.14 1.33", "Al -0.82 -2.19 3.87", "Al 2.36 -0.37 1.34", "Al -2.49 0.55 -1.19", "Al 0.75 0.53 3.87", "Al -2.39 -3.15 1.33"]}, "Bader_charges_and_volumes_in_HSE06": "Ca +1.41 e and 11.1 Å³; Hf +2.02 e and 12.9 Å³", "elastic_dipole_eV": {"HSE06": [35.7, 37.0, 16.9, -0.1, 1.3, 0.0], "DD-r²SCAN": [37.1, 38.3, 17.6, -0.2, 1.4, 0.0], "r²SCAN": [35.1, 36.4, 16.6, -0.2, 1.3, 0.0]}, "relaxation_volume_Å3": {"HSE06": 22.0, "DD-r²SCAN": 21.9, "r²SCAN": 21.8}, "relaxation_volume_with_the_Fermi_level_at_the_conduction_band_Å3": {"HSE06": 15.0, "DD-r²SCAN": 14.9, "r²SCAN": 15.1}, "slopes_of_the_formation_energy": {"meV_per_%_of_biaxial_strain": {"(0 0 1)": {"HSE06": -629, "DD-r²SCAN": -654, "r²SCAN": -623}}, "meV_per_%_of_strain_under_uniaxial_stress": {"[1 0 0]": {"HSE06": -215, "DD-r²SCAN": -225, "r²SCAN": -214}, "[1 1 0], [0 1 0]": {"HSE06": -227, "DD-r²SCAN": -237, "r²SCAN": -226}}}}], "levels": [{"transition": "(+1/0)", "notes": ["These charges' lowest forms are different centres, on unlike sites, along unlike axes or with their parts exchanged. So this level and its shifts hold only if the defect can move from one to the other."], "above_the_valence_band_eV": {"HSE06": 0.61, "DD-r²SCAN": 1.16, "r²SCAN": 0.21}, "growth_of_its_distance_from_the_valence_band_meV_per_GPa": {"HSE06": 2, "DD-r²SCAN": 2, "r²SCAN": 3}, "growth_of_its_distance_from_the_conduction_band_meV_per_GPa": {"HSE06": 41, "DD-r²SCAN": 42, "r²SCAN": 40}}, {"transition": "(0/-1)", "above_the_valence_band_eV": {"HSE06": 5.33, "DD-r²SCAN": 5.86, "r²SCAN": 4.72}, "growth_of_its_distance_from_the_valence_band_meV_per_GPa": {"HSE06": 12, "DD-r²SCAN": 12, "r²SCAN": 12}, "growth_of_its_distance_from_the_conduction_band_meV_per_GPa": {"HSE06": 31, "DD-r²SCAN": 31, "r²SCAN": 30}}], "agreement_of_the_methods": "Each of the defect's volumes and slopes has 3 methods. Of the 17 that aren't close to zero, they agree on every sign, and their range is a median 5% of the largest size. They agree on the order of the charges' volumes.", "series_in_HSE06": {"hydrostatic_pressure": {"volume_change_%": [-1.5, 0.0, 1.5], "pressure_GPa": [3.27, 0.0, -3.08], "band_gap_eV": [5.761, 5.623, 5.485], "charge_+1": {"change_in_formation_energy_meV": [393, 0, -384], "the_same_at_the_conduction_band_meV": [531, 0, -522], "mean_distance_from_Hf_to_its_4_nearest_N_Å": [2.017, 2.023, 2.029], "mean_distance_from_Ca_to_its_4_nearest_N_Å": [2.189, 2.2, 2.212]}, "charge_0": {"change_in_formation_energy_meV": [401, 0, -391], "mean_distance_from_Ca_to_its_4_nearest_N_Å": [2.193, 2.204, 2.215], "mean_distance_from_Hf_to_its_4_nearest_N_Å": [2.014, 2.02, 2.027]}, "charge_-1": {"change_in_formation_energy_meV": [439, 0, -431], "mean_distance_from_Ca_to_its_4_nearest_N_Å": [2.205, 2.216, 2.227], "mean_distance_from_Hf_to_its_4_nearest_N_Å": [2.053, 2.06, 2.067]}, "(+1/0)_between_different_centres_above_the_valence_band_eV": [0.619, 0.611, 0.604], "(0/-1)_above_the_valence_band_eV": [5.364, 5.325, 5.285]}, "biaxial_strain_on_(0 0 1)": {"strain_%": [-2.0, -1.0, 0.0, 1.0, 2.0], "stress_GPa": [-10.51, -5.05, 0.0, 4.65, 8.92], "volume_change_per_unit_strain": 1.42, "band_gap_eV": [6.014, 5.84, 5.623, 5.405, 5.189], "rise_of_the_valence_top_beyond_its_mean_slope_meV": [28, -2, 0, -4, -15], "charge_+1": {"change_in_formation_energy_meV": [787, 386, 0, -403, -817], "the_same_at_the_conduction_band_meV": [1179, 603, 0, -620, -1251], "mean_distance_from_Hf_to_its_4_nearest_N_Å": [2.005, 2.014, 2.023, 2.033, 2.043], "mean_distance_from_Ca_to_its_4_nearest_N_Å": [2.173, 2.186, 2.2, 2.215, 2.23]}, "charge_0": {"change_in_formation_energy_meV": [981, 497, 0, -504, -1009], "mean_distance_from_Ca_to_its_4_nearest_N_Å": [2.179, 2.191, 2.204, 2.218, 2.232], "mean_distance_from_Hf_to_its_4_nearest_N_Å": [2.003, 2.011, 2.02, 2.03, 2.04]}, "charge_-1": {"change_in_formation_energy_meV": [1206, 627, 0, -629, -1256], "mean_distance_from_Ca_to_its_4_nearest_N_Å": [2.187, 2.201, 2.216, 2.231, 2.246], "mean_distance_from_Hf_to_its_4_nearest_N_Å": [2.039, 2.049, 2.06, 2.072, 2.083]}, "(+1/0)_between_different_centres_above_the_valence_band_eV": [0.805, 0.722, 0.611, 0.51, 0.419], "(0/-1)_above_the_valence_band_eV": [5.55, 5.455, 5.325, 5.2, 5.079]}, "uniaxial_stress_along_[1 0 0]_unless_another_is_named": {"strain_%": [-1.0, 0.0, 1.0], "stress_GPa": [-3.53, 0.0, 3.35], "volume_change_per_unit_strain": 0.51, "band_gap_eV": [5.698, 5.623, 5.544], "charge_+1": {"direction": ["[0 1 0]", null, "[1 1 0]"], "change_in_formation_energy_meV": [124, 0, -164], "the_same_at_the_conduction_band_meV": [199, 0, -243], "mean_distance_from_Hf_to_its_4_nearest_N_Å": [2.02, 2.023, 2.027], "mean_distance_from_Ca_to_its_4_nearest_N_Å": [2.196, 2.2, 2.207]}, "charge_0": {"change_in_formation_energy_meV": [173, 0, -183], "mean_distance_from_Ca_to_its_4_nearest_N_Å": [2.2, 2.204, 2.209], "mean_distance_from_Hf_to_its_4_nearest_N_Å": [2.017, 2.02, 2.024]}, "charge_-1": {"direction": ["[1 0 0]", null, "[1 1 0]"], "change_in_formation_energy_meV": [211, 0, -232], "mean_distance_from_Ca_to_its_4_nearest_N_Å": [2.211, 2.216, 2.221], "mean_distance_from_Hf_to_its_4_nearest_N_Å": [2.056, 2.06, 2.064]}, "(+1/0)_between_different_centres_above_the_valence_band_eV": [0.66, 0.611, 0.592], "(0/-1)_above_the_valence_band_eV": [5.363, 5.325, 5.276]}}, "run_times": ["HSE06 relaxation and search for lower states of the perfect supercell, in the DFT code (300 atoms): 30 s on one H100.", "HSE06 relaxation and search for lower states, in the DFT code, 3 runs (300 atoms): 37 to 42 s each on one H100.", "HSE06 relaxations and searches for lower states under strain of the perfect supercell, in the DFT code, 5 runs (300 atoms): 50 to 97 s each on one H200.", "HSE06 relaxations and searches for lower states under strain, in the DFT code, 3 runs (300 atoms): 220 to 226 s each on one H100.", "DD-r²SCAN relaxation and search for lower states of the perfect supercell, in the DFT code (300 atoms): 43 s on one H200.", "DD-r²SCAN relaxation and search for lower states, in the DFT code, 3 runs (300 atoms): 50 to 52 s each on one H100.", "r²SCAN relaxation and search for lower states of the perfect supercell, in the DFT code (300 atoms): 66 s on 16 vCPUs (AMD EPYC).", "r²SCAN relaxation and search for lower states, in the DFT code, 3 runs (300 atoms): 195 to 348 s each on 16 vCPUs (Intel Xeon 6975P-C, Intel Xeon Platinum 8488C)."]}